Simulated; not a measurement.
{"title": "S dissolved in RuO₂, between its sites and at its vacancies", "series": ["Light impurities in RuO₂, at O vacancies", "Light impurities in RuO₂, at Ru vacancies", "Light impurities in RuO₂, between the sites", "S in conducting borides, oxides and phosphides, at vacancies", "S in conducting borides, oxides and phosphides, between the sites"], "method": "Plane-wave PAW DFT in VASP 6.6.1, in a neutral periodic cell of the ideal crystal, of fixed size, with no spin–orbit coupling. The supercells have no spin, though PBEsol tested the guest's main structures for a moment. The learned potentials PET-MAD-S 1.6 and PET-OMat-S 1.0 proposed structures and shaped the optimiser's steps, and give none of the values. r²SCAN relaxed them with quicker settings: a coarse 2×2×2 k-mesh, a smearing of 0.2 eV, a cutoff of 400 eV, and softer PAW datasets, some with fewer semicore shells. Those also gave the guest's force constants, by central differences with the host held still. Its final energies are single points at 500 eV, with the recommended or harder datasets, on a 5×5×5 mesh in the coarse mesh's density (Harris's energy), extrapolated from a smearing of 0.1 eV to none. For those each structure was given any symmetry that it had within 0.1 Å, and stretched to those datasets' lattice, which was relaxed at 800 eV. r²SCAN+rVV10, PBEsol and RPBE gave single points at those structures on the coarse mesh, stretched to each one's own lattice (for r²SCAN+rVV10 only to first order, by the pressure), and take r²SCAN's correction for the mesh and its force constants. Each relaxed its own gases and elements.", "search": "Each potential relaxed the guest from starts all over the crystal and within 2.8 Å of each vacancy, and shook the lowest forms. Forms with a neighbour of another element in the vacancy, and the guest at that neighbour's site, were also sought. r²SCAN screened the unlike low ones by single points, and relaxed the likeliest. A lower form can be missed, and the guest meets no other defect or guest. Twenty random cases were searched again, harder and from another seed but with the same potentials. They gave no lower interstitial, and one trap that was 0.04 eV lower. ", "definitions": "A solution energy is that of putting one guest atom in the crystal, in the lowest form found, and is positive where that costs energy. It's static unless it has the zero-point energies, of the guest and the gas alone. At a vacancy the guest may take the empty site or lie beside it, and the removed atom joins its own pure element (O₂ gas; hexagonal close-packed Ru), so those energies are lower in a crystal that is poor in that element, and the sites are not for one equilibrium. A binding energy is that gained when an interstitial guest meets a vacancy that is already there. A solubility is the guests per host atom in equilibrium with 1 bar of each named gas, for an ideal gas and guests that don't meet. Above about −2 it only says how far the guest's activity must fall for the solution to be dilute, and any compound that the guest forms with the host would cap it. Values at a temperature count the guest's own harmonic vibrations and its equivalent places, but not the host's vibrations, expansion, melting or changes of phase, which can be worth a decade or two. A relaxation volume is the defect's swelling of the crystal at a fixed shape: the rise in the cell's pressure times its volume, over the bulk modulus for an even scaling of the perfect crystal. A free crystal's can differ much where the crystal is anisotropic or its atoms shift under pressure, and a small one even in sign. The strain energy is roughly what the even swelling would release, and hasn't been taken off.", "known_errors": "We found no sound measurement for this sort of guest and host, so these values are unchecked. In tests, a still finer mesh moved solution and binding energies by up to 0.07 eV (6%) in eight cases, harder datasets at 600 eV by up to 0.04 eV (1%) in six, and a self-consistent density moved five solution energies by up to 0.03 eV (1%). Seventeen metals' vacancies were within 3% of a second program's. The fine mesh's own correction can be 0.6 eV (20 to 60%), so the other methods, which borrow it, aren't wholly independent. The cell's size wasn't tested. Relaxation volumes come from the coarse mesh, and were up to 12% off for five interstitials, and probably about 20% for copper's vacancy, though one doubtful test gave 50%.", "doubts": ["In tests with spin in another program, r²SCAN gave this crystal moments, alone or around a vacancy, which are probably an error of that functional. These runs leave them out."], "host": {"name": "RuO₂", "structure": "rutile", "space_group": "P4_2/mnm (136)", "r²SCAN lattice constants, Å": [4.482, 4.482, 3.11], "r²SCAN bulk modulus, under a uniform stretch with no relaxation, GPa": 290, "supercell": "144 sites, about 13 Å or more from their images", "formation energy, eV per atom": {"r²SCAN": -1.17, "r²SCAN+rVV10": -1.22, "PBEsol": -1.11, "RPBE": -0.84}, "r²SCAN mean Bader charges, e": {"Ru": 1.82, "O": -0.91}}, "forms": {"as an interstitial": {"solution energy, eV": {"from S₂ gas": {"static": {"r²SCAN": 2.83, "r²SCAN+rVV10": 2.75, "PBEsol": 3.0, "RPBE": 3.18}, "with zero-point energies": {"r²SCAN": 2.92, "r²SCAN+rVV10": 2.85, "PBEsol": 3.1, "RPBE": 3.28}}, "from H₂S, leaving H₂": {"static": {"r²SCAN": 3.64, "r²SCAN+rVV10": 3.57, "PBEsol": 3.97, "RPBE": 3.95}, "with zero-point energies": {"r²SCAN": 3.63, "r²SCAN+rVV10": 3.55, "PBEsol": 3.95, "RPBE": 3.94}}}, "agreement": "r²SCAN, r²SCAN+rVV10, PBEsol and RPBE put the static solution energy from S₂ gas from 2.75 to 3.18 eV, a spread of 15% of r²SCAN's value.", "log₁₀ of the solubility in this form": {"under S₂": {"100 °C": {"r²SCAN": -44.6, "r²SCAN+rVV10": -43.6, "PBEsol": -47.0, "RPBE": -49.4}, "400 °C": {"r²SCAN": -27.2, "r²SCAN+rVV10": -26.7, "PBEsol": -28.5, "RPBE": -29.9}, "800 °C": {"r²SCAN": -19.1, "r²SCAN+rVV10": -18.8, "PBEsol": -20.0, "RPBE": -20.8}}, "under H₂S and H₂": {"100 °C": {"r²SCAN": -52.5, "r²SCAN+rVV10": -51.5, "PBEsol": -56.9, "RPBE": -56.7}, "400 °C": {"r²SCAN": -30.6, "r²SCAN+rVV10": -30.0, "PBEsol": -33.0, "RPBE": -32.9}, "800 °C": {"r²SCAN": -20.3, "r²SCAN+rVV10": -20.0, "PBEsol": -21.8, "RPBE": -21.8}}}, "r²SCAN's lowest form": {"form": "The guest lies 0.7 Å from the nearest site, which is one of Ru. Site with no atom of its own within 0.7 Å: Ru (0.7 Å from the guest). An atom of Ru (2.1 Å from the guest) lies off the sites, or shares one.", "guest's nearest atoms' distances, Å": {"O": [1.5, 1.51, 1.51]}, "guest's Bader charge, e": 2.72, "guest's Bader volume, Å³": 6.0, "quanta of the guest's vibrations, meV": [75, 82, 85], "relaxation volume, Å³": 17.6, "strain energy of the fixed cell, eV": 0.19, "atoms around the guest (x y z from it, Å)": "O -0.93 1.18 0.00; O -0.26 -0.76 -1.27; O -0.26 -0.76 1.27; Ru 2.04 0.68 0.00; O 2.26 -1.27 0.00; O 1.76 0.88 -1.89; O 1.76 0.88 1.89; O -2.53 -1.45 0.00; Ru -1.64 2.26 -1.62; Ru -1.64 2.26 1.62; Ru -1.64 -2.34 -1.54; Ru -1.64 -2.34 1.54; O -0.72 -3.18 0.00; Ru 0.71 0.04 3.19; Ru 0.71 0.04 -3.19; O -2.97 0.86 -1.57; O -2.97 0.86 1.57"}}, "at the O vacancy": {"lone vacancy's formation energy, eV": {"r²SCAN": 3.98, "r²SCAN+rVV10": 4.15, "PBEsol": 3.93, "RPBE": 3.19}, "solution energy, with the making of the vacancy, eV": {"from S₂ gas": {"static": {"r²SCAN": 2.34, "r²SCAN+rVV10": 2.3, "PBEsol": 2.07, "RPBE": 2.06}, "with zero-point energies": {"r²SCAN": 2.4, "r²SCAN+rVV10": 2.36, "PBEsol": 2.13, "RPBE": 2.12}}, "from H₂S, leaving H₂": {"static": {"r²SCAN": 3.16, "r²SCAN+rVV10": 3.12, "PBEsol": 3.03, "RPBE": 2.83}, "with zero-point energies": {"r²SCAN": 3.1, "r²SCAN+rVV10": 3.06, "PBEsol": 2.98, "RPBE": 2.78}}}, "binding energy, eV": {"static": {"r²SCAN": 4.46, "r²SCAN+rVV10": 4.61, "PBEsol": 4.86, "RPBE": 4.31}, "with zero-point energies": {"r²SCAN": 4.5, "r²SCAN+rVV10": 4.65, "PBEsol": 4.9, "RPBE": 4.35}}, "agreement": "r²SCAN, r²SCAN+rVV10, PBEsol and RPBE put the static binding energy from 4.31 to 4.86 eV, a spread of 12% of r²SCAN's value.", "log₁₀ of the vacancies per host atom that would trap half of the guests": {"100 °C": {"r²SCAN": -60.9, "r²SCAN+rVV10": -62.9, "PBEsol": -66.3, "RPBE": -58.8}, "400 °C": {"r²SCAN": -33.9, "r²SCAN+rVV10": -35.0, "PBEsol": -37.0, "RPBE": -32.8}, "800 °C": {"r²SCAN": -21.4, "r²SCAN+rVV10": -22.1, "PBEsol": -23.3, "RPBE": -20.7}}, "in r²SCAN": {"form": "The guest is on a site of O, 0.06 Å from its centre.", "guest's nearest atoms' distances, Å": {"Ru": [2.11, 2.11, 2.11], "O": [2.55]}, "guest's Bader charge, e": -0.21, "guest's Bader volume, Å³": 15.0, "quanta of the guest's vibrations, meV": [30, 60, 72], "relaxation volume, Å³": 9.6, "strain energy of the fixed cell, eV": 0.06, "atoms around the guest (x y z from it, Å)": "Ru -1.49 -1.49 0.00; Ru 0.94 0.94 1.64; Ru 0.94 0.94 -1.64; O 1.80 1.80 0.00; O -2.29 -0.53 1.58; O -0.53 -2.29 1.58; O -2.29 -0.53 -1.58; O -0.53 -2.29 -1.58; O -0.43 2.34 1.59; O 2.34 -0.43 1.59; O -0.43 2.34 -1.59; O 2.34 -0.43 -1.59; O 0.03 0.03 3.15; O 0.03 0.03 -3.15; O -2.66 1.76 0.00; O 1.76 -2.66 0.00; Ru -1.31 3.18 0.00; Ru 3.18 -1.31 0.00"}}, "at the Ru vacancy": {"lone vacancy's formation energy, eV": {"r²SCAN": 3.8, "r²SCAN+rVV10": 3.97, "PBEsol": 3.07, "RPBE": 2.35}, "solution energy, with the making of the vacancy, eV": {"from S₂ gas": {"static": {"r²SCAN": 2.09, "r²SCAN+rVV10": 1.95, "PBEsol": 1.52, "RPBE": 1.87}, "with zero-point energies": {"r²SCAN": 2.16, "r²SCAN+rVV10": 2.02, "PBEsol": 1.59, "RPBE": 1.94}}, "from H₂S, leaving H₂": {"static": {"r²SCAN": 2.91, "r²SCAN+rVV10": 2.76, "PBEsol": 2.49, "RPBE": 2.64}, "with zero-point energies": {"r²SCAN": 2.86, "r²SCAN+rVV10": 2.72, "PBEsol": 2.45, "RPBE": 2.6}}}, "binding energy, eV": {"static": {"r²SCAN": 4.54, "r²SCAN+rVV10": 4.77, "PBEsol": 4.55, "RPBE": 3.66}, "with zero-point energies": {"r²SCAN": 4.57, "r²SCAN+rVV10": 4.8, "PBEsol": 4.58, "RPBE": 3.69}}, "agreement": "r²SCAN, r²SCAN+rVV10, PBEsol and RPBE put the static binding energy from 3.66 to 4.77 eV, a spread of 24% of r²SCAN's value.", "log₁₀ of the vacancies per host atom that would trap half of the guests": {"100 °C": {"r²SCAN": -62.3, "r²SCAN+rVV10": -65.5, "PBEsol": -62.4, "RPBE": -50.4}, "400 °C": {"r²SCAN": -34.9, "r²SCAN+rVV10": -36.6, "PBEsol": -34.9, "RPBE": -28.3}, "800 °C": {"r²SCAN": -22.2, "r²SCAN+rVV10": -23.3, "PBEsol": -22.2, "RPBE": -18.0}}, "in r²SCAN": {"form": "The guest is on a site of Ru, 0.43 Å from its centre.", "guest's nearest atoms' distances, Å": {"O": [1.56, 1.59, 1.59]}, "guest's Bader charge, e": 2.47, "guest's Bader volume, Å³": 8.0, "quanta of the guest's vibrations, meV": [57, 61, 66], "relaxation volume, Å³": 3.8, "strain energy of the fixed cell, eV": 0.01, "atoms around the guest (x y z from it, Å)": "O -1.09 -1.09 -0.25; O -0.69 0.92 1.10; O 0.92 -0.69 1.10; O 1.67 1.67 -0.33; O -0.77 1.12 -2.09; O 1.12 -0.77 -2.09; Ru 0.17 0.17 2.84; Ru -2.07 -2.07 1.27; O -1.19 -1.19 2.81; O -2.95 1.58 -0.36; O 1.58 -2.95 -0.36; Ru 0.19 0.19 -3.40; Ru -2.11 2.49 1.18; Ru 2.49 -2.11 1.18; Ru -2.06 -2.06 -1.93; O 1.53 1.53 2.75"}}}, "run_times": ["a perfect crystal, relaxed in r²SCAN in VASP, 3 runs (2 to 6 atoms): 171 to 613 s each on 32 vCPUs (AMD EPYC).", "a perfect crystal, relaxed in PBEsol in VASP, 2 runs (2 to 6 atoms): 61 to 317 s each on 32 vCPUs (AMD EPYC).", "a perfect crystal, relaxed in RPBE in VASP, 2 runs (2 to 6 atoms): 104 to 444 s each on 32 vCPUs (AMD EPYC).", "a perfect crystal, relaxed in r²SCAN+rVV10 in VASP, 2 runs (2 to 6 atoms): 169 to 562 s each on 32 vCPUs (AMD EPYC, Intel Xeon).", "a reference gas, relaxed in r²SCAN in VASP, with its vibrations, 4 runs (2 to 3 atoms): 197 to 478 s each on 16 vCPUs (AMD EPYC).", "a reference gas, relaxed in PBEsol in VASP, with its vibrations, 4 runs (2 to 3 atoms): 159 to 297 s each on 16 vCPUs (AMD EPYC).", "a reference gas, relaxed in RPBE in VASP, with its vibrations, 4 runs (2 to 3 atoms): 90 to 297 s each on 16 vCPUs (AMD EPYC, Intel Xeon).", "a reference gas, relaxed in r²SCAN+rVV10 in VASP, with its vibrations, 4 runs (2 to 3 atoms): 550 to 1,131 s each on 16 vCPUs (AMD EPYC, Intel Xeon).", "single points in r²SCAN and r²SCAN+rVV10 in VASP, with Bader charges by critic2, and r²SCAN's levels on the fine mesh, 9 runs (143 to 145 atoms): 7,766 to 23,141 s each on 32 vCPUs (AMD EPYC, Intel Xeon).", "a PBEsol single point in VASP, on the coarse mesh, 9 runs (143 to 145 atoms): 1,091 to 2,217 s each on 16 vCPUs (AMD EPYC, Intel Xeon).", "a RPBE single point in VASP, on the coarse mesh, 9 runs (143 to 145 atoms): 1,454 to 2,574 s each on 16 vCPUs (AMD EPYC, Intel Xeon).", "a search for forms and paths with the learned potential PET-MAD-S 1.6, which only proposes structures (145 atoms): 4,100 s on 8 vCPUs (AMD EPYC).", "a search for forms and paths with the learned potential PET-OMat-S 1.0, which only proposes structures (145 atoms): 3,211 s on 8 vCPUs (Intel Xeon).", "the choice of the next runs, with any further paths from the learned potential PET-MAD-S 1.6, 17 runs: 2 to 8 s each on 4 vCPUs (AMD EPYC, Intel Xeon).", "a r²SCAN single point in VASP, to screen a proposed structure, 84 runs (143 to 145 atoms): 736 to 4,688 s each on 16 vCPUs (AMD EPYC, Intel Xeon).", "a r²SCAN relaxation in VASP, with the guest's force constants, 8 runs (144 to 145 atoms): 1,914 to 7,992 s each on 32 vCPUs (AMD EPYC, Intel Xeon).", "a r²SCAN search for a saddle in VASP, with the guest's force constants and a descent to its ends, 9 runs (145 atoms): 2,659 to 12,728 s each on 32 vCPUs (AMD EPYC, Intel Xeon).", "a r²SCAN search for a saddle in VASP, from an elastic band, with the guest's force constants and a descent to its ends, 2 runs (145 atoms): 13,287 to 13,892 s each on 32 vCPUs (AMD EPYC, Intel Xeon).", "PBEsol single points in VASP, with and without spin, 4 runs (144 to 145 atoms): 2,605 to 5,674 s each on 16 vCPUs (AMD EPYC, Intel Xeon).", "a search for single sites' forms with the learned potential PET-MAD-S 1.6, which only proposes structures, 2 runs (143 atoms): 692 to 850 s each on 4 vCPUs (AMD EPYC).", "a search for single sites' forms with the learned potential PET-OMat-S 1.0, which only proposes structures, 2 runs (143 atoms): 473 to 634 s each on 4 vCPUs (AMD EPYC).", "a r²SCAN relaxation in VASP, 2 runs (143 atoms): 1,890 to 4,060 s each on 32 vCPUs (AMD EPYC).", "a search for the guest's forms at a vacancy with the learned potential PET-MAD-S 1.6, which only proposes structures, 4 runs (144 atoms): 323 to 499 s each on 8 vCPUs (AMD EPYC).", "a search for the guest's forms at a vacancy with the learned potential PET-OMat-S 1.0, which only proposes structures, 2 runs (144 atoms): 152 to 205 s each on 8 vCPUs (Intel Xeon)."]}